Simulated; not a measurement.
{"material": "amorphous Si₅₃Al₄₁Ti₆ oxynitride with 26% N", "family": "silicate, aluminate and oxynitride glasses", "design": {"Al": 41, "Mg": 0, "Sr": 0, "La": 0, "Y": 0, "Sc": 0, "Ta": 0, "Ti": 6, "nitrogen": 26}, "nominal_atomic_percent": {"Si": 20.48, "Al": 15.84, "Ti": 2.32, "O": 45.41, "N": 15.96}, "method": "One small cell of this glass, which a learned potential quenched from the melt. r²SCAN in the DFT code relaxed the atoms without spin, in a cell whose volume the potential had set, and HSE06 was run on the result. A gap lies between a cell's highest filled and lowest empty levels at Γ, so tail and defect states count. The formation energy is from the elements' crystals and O₂ and N₂ molecules, with no correction. The quench is many orders of magnitude faster than any real melt's, and the glass has no hydrogen or pores, so a deposited film may be denser or lighter. This composition may crystallise, unmix or lose nitrogen when it is really melted.", "check_against_measurements": "None of these values has been checked against measurements.", "atoms_in_the_cell": {"Al": 13, "N": 13, "O": 36, "Si": 16, "Ti": 2}, "shows_crystalline_order": false, "formation_energy_ev_per_atom": -2.45, "r2scan_gap_ev": 2.813, "hse06_gap_ev": 4.012, "relaxation": {"converged": true, "steps": 6, "energy_change_ev": -0.117, "largest_force_left_ev_per_angstrom": 0.039}, "structure_from_the_learned_potential": {"cubic_cell_side_angstrom": 9.97, "positions_angstrom": {"Al": [[9.005, 4.735, 3.62], [1.532, 6.409, 3.741], [4.3, 7.4, 4.833], [9.371, 7.039, 1.533], [8.675, 2.606, 8.498], [3.169, 0.478, 9.03], [7.539, 4.704, 0.754], [5.794, 7.497, 8.273], [2.375, 0.12, 5.886], [7.583, 0.088, 4.969], [5.708, 0.347, 2.14], [6.261, 1.96, 0.18], [8.074, 9.57, 9.735]], "N": [[9.622, 8.385, 0.11], [2.543, 8.678, 9.106], [4.342, 6.517, 8.804], [9.944, 3.364, 4.561], [3.512, 1.032, 7.155], [3.579, 4.23, 0.453], [6.317, 0.713, 6.182], [9.284, 7.158, 7.343], [8.446, 5.414, 5.329], [1.582, 0.77, 0.135], [6.772, 9.731, 3.405], [5.561, 2.346, 1.92], [7.647, 4.219, 2.51]], "O": [[6.044, 5.465, 0.482], [2.725, 3.508, 7.918], [1.104, 9.199, 6.614], [9.078, 0.872, 4.868], [9.946, 3.745, 7.992], [7.883, 2.867, 6.869], [2.943, 7.622, 3.645], [8.775, 5.943, 0.102], [4.893, 4.368, 3.403], [7.45, 3.206, 9.684], [5.714, 7.276, 3.868], [6.542, 2.838, 4.606], [1.706, 8.343, 1.663], [0.663, 7.134, 5.02], [7.938, 7.485, 2.35], [0.133, 5.945, 2.694], [0.82, 3.303, 0.593], [3.998, 9.024, 5.646], [2.363, 4.928, 3.766], [1.708, 6.07, 9.428], [8.599, 0.942, 8.839], [4.101, 5.822, 5.499], [7.361, 7.995, 9.109], [4.409, 1.672, 9.8], [1.715, 1.123, 4.689], [6.612, 6.83, 6.893], [2.146, 6.893, 7.095], [5.163, 9.132, 8.083], [3.885, 6.767, 1.438], [6.717, 0.316, 0.619], [3.515, 3.205, 5.384], [2.777, 2.204, 2.028], [0.273, 1.52, 2.528], [4.209, 9.404, 1.957], [7.918, 8.157, 5.047], [5.336, 3.033, 7.149]], "Si": [[3.722, 2.768, 6.915], [3.299, 8.1, 2.09], [4.478, 5.704, 0.333], [2.767, 7.085, 8.59], [8.842, 7.23, 8.979], [1.293, 9.073, 0.21], [4.904, 9.954, 6.738], [6.476, 2.398, 6.162], [8.014, 6.843, 6.122], [7.034, 8.084, 3.515], [6.241, 3.499, 3.125], [3.722, 4.589, 4.526], [0.294, 1.706, 4.178], [1.299, 1.916, 1.346], [4.011, 2.755, 1.158], [0.809, 7.634, 6.522]], "Ti": [[9.322, 4.003, 6.166], [1.876, 4.253, 9.386]]}}, "structure_relaxed_by_dft": {"cubic_cell_side_angstrom": 9.97, "positions_angstrom": {"Al": [[8.985, 4.733, 3.619], [1.538, 6.376, 3.738], [4.306, 7.406, 4.802], [9.374, 7.044, 1.542], [8.68, 2.596, 8.471], [3.143, 0.482, 9.034], [7.526, 4.702, 0.746], [5.786, 7.456, 8.263], [2.38, 0.131, 5.884], [7.593, 0.099, 4.968], [5.684, 0.349, 2.159], [6.26, 1.962, 0.179], [8.045, 9.573, 9.719]], "N": [[9.612, 8.394, 0.102], [2.53, 8.668, 9.105], [4.327, 6.493, 8.787], [9.91, 3.368, 4.594], [3.527, 1.034, 7.158], [3.593, 4.224, 0.455], [6.325, 0.727, 6.182], [9.283, 7.162, 7.334], [8.434, 5.437, 5.3], [1.564, 0.768, 0.155], [6.769, 9.743, 3.41], [5.559, 2.357, 1.926], [7.644, 4.216, 2.498]], "O": [[6.051, 5.5, 0.483], [2.728, 3.495, 7.917], [1.108, 9.194, 6.583], [9.099, 0.862, 4.889], [9.954, 3.743, 8.022], [7.916, 2.892, 6.838], [2.933, 7.603, 3.631], [8.766, 5.953, 0.105], [4.896, 4.391, 3.404], [7.448, 3.198, 9.674], [5.715, 7.267, 3.833], [6.551, 2.853, 4.609], [1.681, 8.33, 1.661], [0.671, 7.089, 5.031], [7.95, 7.496, 2.363], [0.138, 5.933, 2.69], [0.863, 3.315, 0.627], [4.012, 9.029, 5.632], [2.352, 4.882, 3.772], [1.72, 6.054, 9.456], [8.567, 0.922, 8.786], [4.08, 5.848, 5.484], [7.353, 7.981, 9.103], [4.404, 1.666, 9.814], [1.738, 1.172, 4.704], [6.601, 6.802, 6.881], [2.123, 6.859, 7.116], [5.166, 9.087, 8.044], [3.88, 6.768, 1.418], [6.697, 0.317, 0.623], [3.562, 3.22, 5.399], [2.791, 2.18, 2.037], [0.276, 1.537, 2.55], [4.202, 9.391, 1.966], [7.889, 8.171, 5.053], [5.364, 3.041, 7.176]], "Si": [[3.756, 2.776, 6.932], [3.28, 8.091, 2.083], [4.476, 5.7, 0.321], [2.758, 7.071, 8.595], [8.843, 7.234, 8.976], [1.286, 9.07, 0.21], [4.914, 9.959, 6.73], [6.498, 2.417, 6.169], [8.005, 6.853, 6.113], [7.026, 8.1, 3.514], [6.24, 3.514, 3.136], [3.727, 4.599, 4.533], [0.301, 1.717, 4.203], [1.313, 1.918, 1.371], [4.012, 2.757, 1.173], [0.824, 7.624, 6.521]], "Ti": [[9.361, 4.084, 6.183], [1.858, 4.241, 9.366]]}}, "run_times": ["a learned potential's quench at 7 K/ps in LAMMPS, 4 melts to a run, 4 runs (399 to 401 atoms): 4,850 to 5,254 s each on 4 vCPUs (AMD EPYC).", "a learned potential's quench of 6 small cells in LAMMPS (80 atoms): 336 s on 4 vCPUs (AMD EPYC).", "r²SCAN relaxation, 6 runs (80 to 83 atoms): 13 to 75 s each on 16 vCPUs (AMD EPYC, Intel Xeon).", "r²SCAN single point, 6 runs (80 to 83 atoms): 6 to 19 s each on 16 vCPUs (AMD EPYC, Intel Xeon).", "HSE06 single point, 6 runs (80 to 83 atoms): 13 to 25 s each on 16 vCPUs (AMD EPYC, Intel Xeon)."]}